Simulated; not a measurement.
{"series": "W clusters on Si(100)-(2×1), with one Cl on each dimer atom", "what_changes": "the number of atoms", "about": "These values are gathered from the members' own records, and the series may have further members that aren't given here. A pair of members is compared in the methods that have both. The methods disagree on it if two put it in opposite orders, each by more than any stated margin, and it's otherwise too close to tell if one is within that margin. Signs are counted likewise. A percentage is null where the mean size is within the margin. Agreement between methods doesn't show that they're right.", "quantities": [{"quantity": "energy per atom over the bulk metal, in eV", "methods_and_checks": ["Slab DFT in our DFT code, on the lowest flat and heaped clusters that a search with learned potentials and DFT found. Each semilocal method relaxed those, and any hybrid's or VASP's values are single points. A positive binding is a gain. One that breaks or much stretches a bond of the slab counts as reacted, and is used only where no other was found, or where most clusters react. A cluster is heaped if an atom sits on top of others, or stands over 1.2 Å above one and clearly further from the slab, so an upright one counts. Any other is called flat, and can be tilted, puckered or even three-dimensional. Either may be a saddle. This method missed our own marks against measurements. In r²SCAN+rVV10, dimers' binding on metals had a median error of 47% (0.09 eV; always guessing the measured median gives 34%), too strong in 6 of 14, with the right sign in 10 of 11 changes over 0.1 eV. Lone atoms' binding, nearly all on metals, had a median error of 26% (0.53 eV; always guessing the measured median gives 15%), too strong in 21 of 26, with the right sign in 48 of 62 changes over 0.1 eV. Whether the flat cluster of six is the lower gave the observed wetting in 50 of 59 pairs, and wrongly said 'wets' in 9 and 'does not wet' in 0, while guessing that metals alone are wetted gets 50. No nitride, silica or passivated face was among these. The search can miss a form's lowest cluster, and the slab, its mesh or a sheet's cell can be too small. A search of twice the effort from another seed, on 25 random pairs whose surface mostly stays intact, ended over 0.1 eV lower for 8 of 129 structures and as much higher for 1 (by at most 1.2 eV, or 11% of that one's binding against free atoms). It found 6 forms that the first hadn't, and missed 3. With a denser mesh (and a metal one layer thicker) or a wider sheet, the binding per atom of 12 clusters of four against free atoms moved by at most 0.09 eV (2%). Heaped less flat moved by at most 0.11 eV (10% of its mean size), but for one case whose new search missed the lowest heap, by 2.0 eV."], "members": [{"member": "2 atoms", "note": "The surface reacts, and a lower structure may well have been missed.", "r²SCAN+rVV10": 2.47, "PBEsol": 2.34, "rev-vdW-DF2": 2.29}, {"member": "3 atoms", "note": "The surface reacts, and a lower structure may well have been missed.", "r²SCAN+rVV10": 2.08, "PBEsol": 1.94, "rev-vdW-DF2": 1.94}], "agreement": {"margin": 0.04, "all methods": {"on_each_member's_sign": {"agree": 2, "disagree": 0}, "on_each_pair's_order": {"agree": 1, "disagree": 0}}, "PBEsol against r²SCAN+rVV10": {"on_each_member's_sign": {"agree": 2, "disagree": 0}, "on_each_pair's_order": {"agree": 1, "disagree": 0}, "mean_difference": -0.135, "mean_absolute_difference_as_percent_of_the_mean_size": 5.9, "mean_absolute_difference_in_changes_between_members_as_percent_of_their_mean_size": 2.6}, "rev-vdW-DF2 against r²SCAN+rVV10": {"on_each_member's_sign": {"agree": 2, "disagree": 0}, "on_each_pair's_order": {"agree": 1, "disagree": 0}, "mean_difference": -0.16, "mean_absolute_difference_as_percent_of_the_mean_size": 7.0, "mean_absolute_difference_in_changes_between_members_as_percent_of_their_mean_size": 10.3}}}]}